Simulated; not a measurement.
{"formula": "Ga2AlSb3", "space_group": "I-4m2", "property": "Seebeck coefficient against doping and temperature", "of": {"carriers": "holes"}, "method": {"name": "Boltzmann equation at a constant relaxation time, on HSE06's bands with spin–orbit coupling, as our own script fitted them to its levels and r²SCAN's", "program": "The DFT code and BoltzTraP2 26.3.1", "known_error": "In our tests on 16 doped crystals with gaps under 1 eV in r²SCAN, it missed 66 measured coefficients by 20 μV/K in the median, and nine in ten by under 70. Our checks add no k-points between the lines that a note describes, so a value can occasionally be off by several times what they show, above all where many bands cross near an edge, as in a supercell."}, "notes": ["Each mass is that of one parabolic band with as many holes and the same conductivity or Seebeck coefficient.", "The values without an axis are for grains of all orientations side by side.", "While one sign of carrier conducts, the coefficient depends on how the relaxation time changes with energy, and not on its length. The second set of values has scattering in proportion to the density of states, which in doped crystals missed measurements by more, nearly always falling short, and sometimes had the wrong sign.", "Doping only moves the Fermi level in the static crystal's bands, which is crude at 10²¹ per cm³. Phonon drag and polarons are left out, and whether the crystal can be so doped or so heated isn't calculated.", "The remaining notes are on the crystal's structure and ground state.", "Without spin–orbit coupling, a narrow gap in r²SCAN+rVV10 of a compound of Sb, Te, Hg or Tl can be too wide as well as too narrow.", "With spin–orbit coupling a gap in r²SCAN+rVV10 is usually too narrow, so it needn't be nearer the real one than the gap without."], "caution": "Some of these results are doubtful; see the notes after them.", "values": {"net_doping_per_cm3": [1e+18, 1e+19, 1e+20, 1e+21], "seebeck_coefficient_microvolt_per_K": {"300 K": [401, 211, 72, null], "600 K": [499, 304, 135, null], "900 K": [535, 366, 186, 73]}, "seebeck_coefficient_with_scattering_by_density_of_states_microvolt_per_K": {"300 K": [346, 162, 38, null], "600 K": [437, 243, 80, null], "900 K": [464, 296, 119, 24]}, "seebeck_coefficient_by_axis_microvolt_per_K": {"a": {"300 K": [401, 211, 73, null], "600 K": [499, 304, 135, null], "900 K": [532, 366, 186, 75]}, "c": {"300 K": [400, 210, 72, null], "600 K": [498, 303, 135, null], "900 K": [539, 365, 185, 67]}}, "conductivity_over_relaxation_time_1e18_per_ohm_m_s": {"300 K": [0.09, 0.89, 7.9, null], "600 K": [0.083, 0.82, 7.6, null], "900 K": [0.079, 0.77, 7.3, 58]}, "conductivity_over_relaxation_time_by_axis_1e18_per_ohm_m_s": {"a": {"300 K": [0.089, 0.88, 8.0, null], "600 K": [0.083, 0.82, 7.6, null], "900 K": [0.079, 0.77, 7.3, 58]}, "c": {"300 K": [0.091, 0.89, 7.9, null], "600 K": [0.083, 0.82, 7.6, null], "900 K": [0.079, 0.77, 7.2, 57]}}, "undoped_seebeck_coefficient_microvolt_per_K": {"600 K": -380, "900 K": -265}, "undoped_seebeck_coefficient_with_scattering_by_density_of_states_microvolt_per_K": {"600 K": null, "900 K": null}, "undoped_seebeck_coefficient_by_axis_microvolt_per_K": {"a": {"600 K": -424, "900 K": -300}, "c": {"600 K": -275, "900 K": -180}}, "undoped_conductivity_over_relaxation_time_1e18_per_ohm_m_s": {"600 K": 0.00044, "900 K": 0.022}, "undoped_conductivity_over_relaxation_time_by_axis_1e18_per_ohm_m_s": {"a": {"600 K": 0.00047, "900 K": 0.023}, "c": {"600 K": 0.00038, "900 K": 0.019}}, "undoped_carriers_of_each_sign_per_cm3": {"600 K": 1800000000000000.0, "900 K": 9.7e+16}, "fermi_level_below_the_valence_band_top_eV": {"300 K": [-0.05, 0.02, 0.15, null], "600 K": [-0.17, -0.04, 0.13, null], "900 K": [-0.3, -0.12, 0.09, 0.49]}, "conductivity_mass_in_electron_masses": {"300 K": [0.31, 0.32, 0.35, null], "600 K": [0.34, 0.34, 0.37, null], "900 K": [0.37, 0.37, 0.39, 0.49]}, "seebeck_mass_in_electron_masses": {"300 K": [0.49, 0.49, 0.54, null], "600 K": [0.52, 0.53, 0.57, null], "900 K": [0.57, 0.57, 0.61, 0.83]}, "highest_power_factor_over_relaxation_time_1e10_W_per_m_K2_s": {"300 K": 4.6, "600 K": 15, "900 K": 31}, "doping_at_that_power_factor_per_cm3": {"300 K": 3e+19, "600 K": 8e+20, "900 K": 7e+20}, "seebeck_coefficient_at_that_power_factor_microvolt_per_K": {"300 K": 130, "600 K": 55, "900 K": 83}, "with_a_coefficient_of_at_least_100_microvolt_per_K": {"highest_power_factor_over_relaxation_time_1e10_W_per_m_K2_s": {"600 K": 14, "900 K": 30}, "doping_at_that_power_factor_per_cm3": {"600 K": 2e+20, "900 K": 5e+20}, "seebeck_coefficient_at_that_power_factor_microvolt_per_K": {"600 K": 101, "900 K": 101}}, "gap_of_these_bands_eV": 0.96}, "structure": {"cell": {"a": 4.329, "c": 18.37}, "sites": [["Ga", "4e", 0, 0, 0.3328], ["Al", "2a", 0, 0, 0], ["Sb", "2c", 0, 0.5, 0.25], ["Sb", "4f", 0, 0.5, 0.584]], "relaxed_in": "r²SCAN+rVV10", "starting_structure": "a guess, made by putting other elements into another crystal's structure, and relaxing or resizing it with learned potentials"}, "ground_state": {"method": "r²SCAN+rVV10", "program": "dft", "energy_above_hull_meV_per_atom": 3, "magnetic_order": "none"}, "notes_on_the_results": {"notes": ["The bands are r²SCAN's, corrected by a fit to HSE06's own levels at 54 k-points. Near the edges the fit misses a point that is left out of it by about 4 meV, on average.", "The bands have a gap of 0.96 eV, against a gap of 0.64 eV in r²SCAN with spin–orbit coupling. HSE06 was made self-consistent on a thin k-mesh, which can widen a narrow gap by about 0.05 eV.", "Within 0.3 eV of their top, the valence bands have maxima at Γ (one valley, shared by 2 bands).", "The sums count the calculated bands' states within 1.2 eV of the band edges, with BoltzTraP2's limit on the Fermi function's argument (fd._FD_XMAX) set to 60. For the second set, our script finds the mean squared velocity at each energy in bins of 0.005 meV, on up to eight randomly shifted k-meshes.", "BoltzTraP2 interpolated the bands from 902 k-points that symmetry leaves distinct, and misses further points near the edges by about 1 meV. The crystal's lattice planes lie up to 9.2 Å apart, so each k-point near a band edge was put on a line of 12 across the zone, at right angles to those planes. As a check, the sums were repeated with lines of half as many, and with a Fourier series that is smoother from one line to the next, each time with other random shifts. That changes the given tables of Seebeck coefficients and conductivities by 4% or less, with a coefficient's size taken as at least 86 μV/K and at most 500. Any that it changes by over 5%, or doesn't give, is null, as is an axis's coefficient wherever its conductivity is. So is any mass or power factor that rests on one, or itself changes by over 10%, or whose best doping isn't settled.", "The undoped crystal's own electrons and holes change the coefficient by 10 μV/K or more up to 10¹⁸ per cm³ at 900 K, and the second set's often at heavier doping and lower temperature too. Those values hang on the gap, and on giving electrons and holes the same relaxation time.", "The undoped values hang on the gap, and the coefficient above all on the assumption that electrons and holes have the same relaxation time. At 600 and 900 K they hold only for a perfect crystal, since a real one's defects can outnumber so few carriers. At 300 K so few carriers cross the gap that they aren't given.", "A Seebeck coefficient is also null where the Fermi level would lie over 0.5 eV beyond the gap, which wasn't calculated.", "The highest power factor is sought among the dopings of 10¹⁷ to 10²¹ per cm³ that give the coefficient the carriers' own sign, and leave the Fermi level within 0.5 eV of the gap. At 600 and 900 K its coefficient is under 100 μV/K in size, so the carriers' own conduction of heat would leave a poor thermoelectric."]}, "run_times": {"this_property": ["r²SCAN single point, 2 runs (6 atoms): 6 s (64 k-points) and 9 s (243 k-points) on 4 vCPUs (AMD EPYC).", "r²SCAN single point with band energies, 2 runs (6 atoms, 147 k-points): 8 s (bands at 12 k-points) and 14 s (bands at 92 k-points) on 4 vCPUs (AMD EPYC).", "r²SCAN+SOC single point with band energies, 8 runs (6 atoms, 100 k-points): from 13 s (bands at 30 k-points) to 73 s (bands at 153 k-points) on 16 vCPUs, summing to 4.7 min.", "r²SCAN+SOC single point with band energies, 3 runs (6 atoms, 100 k-points): from 15 s (bands at 6 k-points) to 18 s (bands at 10 k-points) on 4 vCPUs (AMD EPYC), summing to 51 s.", "Gaussian-process model of a hybrid's correction to the bands, 3 runs: 1 to 2 s each on 4 vCPUs, summing to 5 s.", "HSE06+SOC single point with band energies, 2 runs (6 atoms, 25 k-points, light settings): 2.2 min (bands at 20 k-points) and 3.2 min (bands at 28 k-points) on 16 vCPUs (AMD EPYC).", "BoltzTraP2, band interpolation and Boltzmann transport, 3 runs (6 atoms, 14 bands): from 23 s to 56 s (both of those: 902 irreducible k-points) on 4 vCPUs (AMD EPYC), summing to 2.1 min.", "BoltzTraP2, band interpolation and search for valleys (6 atoms, 14 bands, 297 irreducible k-points): 11 s on 4 vCPUs (AMD EPYC).", "Together these used 3.0 vCPU-hours."]}}